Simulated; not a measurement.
{"series": "Ordered monolayers: R–COOH → RCOO* + ½ H₂; bare Al(111); 2.42 molecules per nm²", "what_changes": "the tail", "about": "These values are gathered from the members' own records, and the series may have further members that aren't given here. A pair of members is compared in the methods that have both. The methods disagree on it if two put it in opposite orders, each by more than any stated margin, and it's otherwise too close to tell if one is within that margin. Signs are counted likewise. A percentage is null where the mean size is within the margin. Agreement between methods doesn't show that they're right.", "quantities": [{"quantity": "the energy of the equation, per molecule, in eV", "methods_and_checks": ["Plane-wave PAW DFT in VASP 6.6.1, at 0 K with no vibrations. rev-vdW-DF2 relaxed the structures, and r²SCAN+rVV10, optB88-vdW and BEEF-vdW are single points on those. This slab is thin: in single points with six more planes, three layers bound 0.05 to 0.14 eV (3 to 4%) more weakly, and their changes of work function were up to 0.1 eV (8%) more negative. These calculations missed our marks against measured monolayers, as their changes of work function are off by 69 to 87%, mostly too negative, and their energies are unchecked. A second, harder search of 55 random layers found a packing over 0.1 eV lower for 3 of them, by up to 0.3 eV (16%). It moved their changes of work function, which depend strongly on the packing, by about 0.14 eV (12%) on average, and by up to 1.6 eV."], "members": [{"member": "R = 1H,1H,2H,2H-perfluorohexyl", "rev-vdW-DF2": -2.19, "r²SCAN+rVV10": -2.28, "optB88-vdW": -2.54, "BEEF-vdW": -2.15}, {"member": "R = 1H,1H,2H,2H-perfluorodecyl", "rev-vdW-DF2": -2.37, "r²SCAN+rVV10": -2.51, "optB88-vdW": -2.9, "BEEF-vdW": -2.43}], "agreement": {"margin": 0.1, "all methods": {"on_each_member's_sign": {"agree": 2, "disagree": 0}, "on_each_pair's_order": {"agree": 1, "disagree": 0}}, "r²SCAN+rVV10 against rev-vdW-DF2": {"on_each_member's_sign": {"agree": 2, "disagree": 0}, "on_each_pair's_order": {"agree": 1, "disagree": 0}, "mean_difference": -0.115, "mean_absolute_difference_as_percent_of_the_mean_size": 5.0, "mean_absolute_difference_in_changes_between_members_as_percent_of_their_mean_size": 27.8}, "optB88-vdW against rev-vdW-DF2": {"on_each_member's_sign": {"agree": 2, "disagree": 0}, "on_each_pair's_order": {"agree": 1, "disagree": 0}, "mean_difference": -0.44, "mean_absolute_difference_as_percent_of_the_mean_size": 19.3, "mean_absolute_difference_in_changes_between_members_as_percent_of_their_mean_size": 100.0}, "BEEF-vdW against rev-vdW-DF2": {"on_each_member's_sign": {"agree": 2, "disagree": 0}, "on_each_pair's_order": {"agree": 1, "disagree": 0}, "mean_difference": -0.01, "mean_absolute_difference_as_percent_of_the_mean_size": 2.2, "mean_absolute_difference_in_changes_between_members_as_percent_of_their_mean_size": 55.6}}}, {"quantity": "the change of work function, in eV", "methods_and_checks": ["Plane-wave PAW DFT in VASP 6.6.1, at 0 K with no vibrations. rev-vdW-DF2 relaxed the structures, and r²SCAN+rVV10, optB88-vdW and BEEF-vdW are single points on those. This slab is thin: in single points with six more planes, three layers bound 0.05 to 0.14 eV (3 to 4%) more weakly, and their changes of work function were up to 0.1 eV (8%) more negative. These calculations missed our marks against measured monolayers, as their changes of work function are off by 69 to 87%, mostly too negative, and their energies are unchecked. A second, harder search of 55 random layers found a packing over 0.1 eV lower for 3 of them, by up to 0.3 eV (16%). It moved their changes of work function, which depend strongly on the packing, by about 0.14 eV (12%) on average, and by up to 1.6 eV."], "members": [{"member": "R = 1H,1H,2H,2H-perfluorohexyl", "rev-vdW-DF2": -0.77, "r²SCAN+rVV10": -0.87, "optB88-vdW": -0.75, "BEEF-vdW": -0.7}, {"member": "R = 1H,1H,2H,2H-perfluorodecyl", "rev-vdW-DF2": -0.71, "r²SCAN+rVV10": -0.8, "optB88-vdW": -0.68, "BEEF-vdW": -0.62}], "agreement": {"margin": 0.3, "all methods": {"on_each_member's_sign": {"agree": 2, "disagree": 0}, "on_each_pair's_order": {"agree": 0, "disagree": 0, "too_close_to_tell": 1}}, "r²SCAN+rVV10 against rev-vdW-DF2": {"on_each_member's_sign": {"agree": 2, "disagree": 0}, "on_each_pair's_order": {"agree": 0, "disagree": 0, "too_close_to_tell": 1}, "mean_difference": -0.095, "mean_absolute_difference_as_percent_of_the_mean_size": 12.8, "mean_absolute_difference_in_changes_between_members_as_percent_of_their_mean_size": null}, "optB88-vdW against rev-vdW-DF2": {"on_each_member's_sign": {"agree": 2, "disagree": 0}, "on_each_pair's_order": {"agree": 0, "disagree": 0, "too_close_to_tell": 1}, "mean_difference": 0.025, "mean_absolute_difference_as_percent_of_the_mean_size": 3.4, "mean_absolute_difference_in_changes_between_members_as_percent_of_their_mean_size": null}, "BEEF-vdW against rev-vdW-DF2": {"on_each_member's_sign": {"agree": 2, "disagree": 0}, "on_each_pair's_order": {"agree": 0, "disagree": 0, "too_close_to_tell": 1}, "mean_difference": 0.08, "mean_absolute_difference_as_percent_of_the_mean_size": 10.8, "mean_absolute_difference_in_changes_between_members_as_percent_of_their_mean_size": null}}}]}